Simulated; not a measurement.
{"material": "Imma BaAg₂(011) on Immm K₂PtS₂(011)", "family": "metals on semiconductors and insulators", "design": {"substrate": "K2PtS2", "film": "BaAg2", "fit": 1}, "method": "One abrupt interface between two stoichiometric slabs in vacuum, at 0 K, with the film strained to the substrate. Indices are on the axes of each space group's standard setting. Each crystal was relaxed beforehand in r²SCAN+rVV10 in VASP. The learned potential PET-MAD ranked its faces and endings, and with D3 chose the arrangement, and but for magnetic metals and some other magnets set the film's thinning and inner displacements and each slab's far face, which DFT holds as they are. r²SCAN+rVV10 in our DFT code (PAW, 480 eV, dipole correction) relaxed up to 6 Å on each side of the interface, and the same atoms of each slab alone, for up to three pairs of endings. The values are those of the pair with the highest work of separation less the cost of its two cuts, which is the potential's less what the bare slabs gain in DFT. Band edges are those of the unstrained bulk crystals in HSE06, plus any spin–orbit shift from r²SCAN in VASP, lined up by the atoms' potentials in each slab's middle, and followed to the interface along any field there.", "check_against_measurements": {"summary": "The barriers were compared with published measurements on 249 pairs, whatever face was measured and with a pair's two barriers related by its measured gap, and were 0.45 eV off for electrons and 0.53 for holes (root mean square), with the largest misses on wide gaps. Their differences between two substrates under one metal beat predicting none, though for electrons only narrowly without the gaps of over 5 eV, but those between two metals on one substrate didn't: they were 0.44 eV off against 0.38, though 70% of those measured at 0.2 eV or more had the right sign. The works were compared with those of 62 pairs, mostly from liquid drops on ceramics or glass and then raised by 28% (the median by which the solid metals' calculated surface energies exceed their liquids' measured surface tensions), and were 0.76 J/m² too high on average, most of all on nitrides, SiC and diamond, and their differences were worse than predicting none (1.04 against 0.54 J/m²). The dipole is unchecked. Where two metals' barriers were calculated to differ by 0.65 eV or more, the measured difference was typically a third of that, so a ranking of metals is the calculation's, and may not hold in real contacts. The 25 electron barriers that were calculated at 0.6 eV or less, with 1.5 eV or more for holes, were 0.5 eV too low on average. About a fifth of the library was added after this comparison: most of its magnets, ordered alloys and semimetals, every crystal of over 24 atoms, and those with Pr, Nd or a noble gas. Eleven electron barriers with those metals, seven of them Cr's, were then 0.77 eV off, or 0.43 without Cr on BN, which was 2.2 eV too low. Three more were stopped unfinished.", "properties": {"electron barrier": {"bar": "missed, with an error in a change of substrate of 0.63 eV, against a bar of 0.40 and 1.31 for predicting no change", "least_change_taken_as_resolved": "0.65 eV"}, "hole barrier": {"bar": "missed, with an error in a change of substrate of 0.80 eV, against a bar of 0.40 and 1.71 for predicting no change", "least_change_taken_as_resolved": "0.8 eV"}}, "failed": {"a barrier's change between two metals on one substrate": "an error of 0.44 eV, against a bar of 0.40 and 0.38 for predicting no change", "work of separation": "an error in a change of 1.04 J/m², against a bar of 0.45 and 0.54 for predicting no change"}}, "known_limit": "Against measurements of liquid metals on crystals with a gap, this method's works of separation did worse than predicting no change. They are those of ideal, clean faces, and can be many times the measured ones, above all on diamond, SiC and nitrides. Our DFT code often warns that a k-mesh, which is shifted off Γ, lacks the crystal's symmetry. For 107 bulk crystals with that warning, the HSE06 gaps were within 0.1 eV of VASP's. Its effect on the slabs is untested.", "warnings": ["Nothing tests how far the two crystals would react in time, or whether this interface could be grown. Other faces, endings or oxygen contents can give very different values."], "substrate": {"formula": "K2PtS2", "space_group": "Immm", "lattice_lengths_A": [3.61, 7.057, 9.307], "face": "(011)", "cells_in_the_ending": 1, "outer_planes_before_relaxing": "K, S at 0.5 Å, Pt at 1.7 Å, S at 3.0 Å", "on_the_relaxed_bare_face": "each element's outermost atom lies at a depth of 0.0 Å for K, 0.3 Å for S and 1.6 Å for Pt", "hse06_gap_eV": 2.4, "r2scan_rvv10_gap_without_spin_orbit_coupling_eV": 1.49, "spin_orbit_coupling_included": true, "bare_ionisation_energy_eV": 3.67, "bare_electron_affinity_eV": 1.27}, "film": {"formula": "BaAg2", "space_group": "Imma", "lattice_lengths_A": [4.95, 7.989, 8.359], "face": "(011)", "cells_in_the_ending": 1, "outer_planes_before_relaxing": "BaAg, Ag at 1.1 Å, Ag at 2.3 Å", "on_the_relaxed_bare_face": "each element's outermost atom lies at a depth of 0.0 Å for Ba and 0.4 Å for Ag", "note": "The lattice lengths are the unstrained crystal's, and the bare levels the strained film's.", "bare_work_function_eV": 2.31}, "fit": "5 cells of BaAg₂(011) on 7 of K₂PtS₂(011), with [01-1] along [01-1], in 147.6 Å² and 200 atoms; the film is strained by +2.1% and +1.0% in the plane and −1.5% along its normal", "values": {"electron_barrier_eV": 0.52, "hole_barrier_eV": 1.89, "work_of_separation_J_per_m2": 0.75, "shortest_distance_across_A": 3.1, "interface_dipole_eV": 0.52}, "standard_errors": {}, "definitions": {"electron_barrier_eV": "The substrate's conduction edge less the Fermi level.", "hole_barrier_eV": "The Fermi level less the substrate's valence edge.", "work_of_separation_J_per_m2": "The energy to part the interface into two relaxed slabs, with the film still strained.", "shortest_distance_across_A": "The shortest distance between an atom of the substrate and one of the film.", "interface_dipole_eV": "How far joining raises the film's levels against the substrate's, from where a common vacuum level puts them."}, "search": ["the learned potential PET-MAD, with D3's dispersion, relaxed 32 placings, and has a work of separation of 0.90 J/m² for this one", "K₂PtS₂ ends, before relaxing and in one cell of its face, in K, S at 0.5 Å, Pt at 1.7 Å, S at 3.0 Å", "BaAg₂ ends, before relaxing and in one cell of its face, in BaAg, Ag at 1.1 Å, Ag at 2.3 Å"], "other_endings": [], "bonding": "shortest distance across 3.10 Å (Ba–S, the film's atom first); contacts within 1.17 times their covalent radii and 0.7 Å of both atoms' shortest: Ba–S 5.4 per nm² at 3.10–3.66 Å, Ag–K 7.5 per nm² at 3.26–3.78 Å, Ba–K 0.7 per nm² at 3.83 Å", "structure": {"cell_A": [[0.0, 11.68, 0.0], [-12.635, -5.84, 0.0], [0.0, 0.0, 44.8]], "symbols": "K S Pt S K K S Pt S K K S Pt S K K S Pt S K K S Pt S K K S Pt S K K S Pt S K K S Pt S K K S Pt S K K S Pt S K K S Pt S K K S Pt S K K S Pt S K K S Pt S K K S Pt S K K S Pt S K K S Pt S K K S Pt S K K S Pt S K K S Pt S K K S Pt S K K S Pt S K K S Pt S K K S Pt S K K S Pt S K K S Pt S K K S Pt S K K S Pt S K Ba Ag Ag Ag Ag Ba Ba Ag Ag Ag Ag Ba Ba Ag Ag Ag Ag Ba Ba Ag Ag Ag Ag Ba Ba Ag Ag Ag Ag Ba Ba Ag Ag Ag Ag Ba Ba Ag Ag Ag Ag Ba Ba Ag Ag Ag Ag Ba Ba Ag Ag Ag Ag Ba Ba Ag Ag Ag Ag Ba", "substrate_atoms": 140, "positions_from_the_learned_potential_A": [[-10.83, 1.29, 6.56], [-9.03, 3.86, 6.92], [-10.84, 4.74, 8.17], [-9.03, 5.67, 9.39], [-9.03, 2.48, 9.93], [-10.83, 5.43, 12.05], [-10.83, 2.22, 12.55], [-9.03, 3.15, 13.78], [-10.83, 4.08, 15.0], [-10.83, 0.87, 15.5], [-9.03, 3.86, 17.67], [-9.03, 0.65, 18.17], [-10.83, 1.58, 19.4], [-9.03, 2.5, 20.62], [-10.83, 5.14, 21.13], [-10.82, 2.22, 23.21], [-9.03, 4.92, 23.84], [-9.03, -0.05, 25.1], [-10.86, 0.81, 26.35], [-9.02, 3.37, 26.48], [-7.22, 1.29, 6.56], [-5.42, 3.86, 6.92], [-7.23, 4.74, 8.17], [-5.42, 5.67, 9.39], [-5.42, 2.48, 9.93], [-7.22, 5.43, 12.05], [-7.22, 2.22, 12.55], [-5.42, 3.15, 13.78], [-7.22, 4.08, 15.0], [-7.22, 0.87, 15.5], [-5.42, 3.86, 17.67], [-5.42, 0.65, 18.17], [-7.22, 1.58, 19.4], [-5.42, 2.5, 20.62], [-7.22, 5.14, 21.13], [-7.22, 2.22, 23.21], [-5.47, 4.89, 23.8], [-5.42, -0.06, 25.04], [-7.2, 0.82, 26.34], [-5.41, 3.38, 26.54], [-9.03, 7.13, 6.56], [-7.22, -1.98, 6.92], [-9.03, -1.1, 8.17], [-7.22, -0.17, 9.39], [-7.22, 8.32, 9.93], [-9.03, -0.41, 12.05], [-9.03, -3.62, 12.55], [-7.22, -2.69, 13.78], [-9.03, -1.76, 15.0], [-9.03, 6.71, 15.5], [-7.22, -1.98, 17.67], [-7.22, 6.49, 18.17], [-9.03, 7.42, 19.4], [-7.22, -3.34, 20.62], [-9.03, -0.7, 21.13], [-9.02, -3.62, 23.21], [-7.24, -0.93, 23.8], [-7.23, 5.79, 25.12], [-9.02, 6.63, 26.46], [-7.21, -2.45, 26.48], [-3.61, 1.29, 6.56], [-1.81, 3.86, 6.92], [-3.62, 4.74, 8.17], [-1.81, 5.67, 9.39], [-1.81, 2.48, 9.93], [-3.61, 5.43, 12.05], [-3.61, 2.22, 12.55], [-1.81, 3.15, 13.78], [-3.61, 4.08, 15.0], [-3.61, 0.87, 15.5], [-1.81, 3.86, 17.67], [-1.81, 0.65, 18.17], [-3.61, 1.58, 19.4], [-1.81, 2.5, 20.62], [-3.61, 5.14, 21.13], [-3.61, 2.23, 23.2], [-1.79, 4.87, 23.78], [-1.8, -0.06, 24.99], [-3.59, 0.89, 26.18], [-1.8, 3.39, 26.62], [-5.42, 7.13, 6.56], [-3.61, 9.7, 6.92], [-5.42, -1.1, 8.17], [-3.61, -0.17, 9.39], [-3.61, 8.32, 9.93], [-5.42, -0.41, 12.05], [-5.42, 8.06, 12.55], [-3.61, 8.99, 13.78], [-5.42, -1.76, 15.0], [-5.42, 6.71, 15.5], [-3.61, 9.7, 17.67], [-3.61, 6.49, 18.17], [-5.42, 7.42, 19.4], [-3.61, 8.34, 20.62], [-5.42, -0.7, 21.13], [-5.41, 8.07, 23.2], [-3.63, -0.98, 23.78], [-3.62, 5.79, 24.99], [-5.37, 6.71, 26.24], [-3.6, 9.23, 26.63], [-0.0, 1.29, 6.56], [-10.83, -1.98, 6.92], [-0.01, 4.74, 8.17], [-10.83, -0.17, 9.39], [-10.83, -3.36, 9.93], [-0.0, 5.43, 12.05], [-0.0, 2.22, 12.55], [-10.83, -2.69, 13.78], [-0.0, 4.08, 15.0], [-0.0, 0.87, 15.5], [-10.83, -1.98, 17.67], [-10.83, 6.49, 18.17], [-0.0, 1.58, 19.4], [-10.83, -3.34, 20.62], [-0.0, 5.14, 21.13], [-12.64, -3.61, 23.2], [-10.81, -0.94, 23.81], [-10.83, 5.79, 25.12], [-0.04, 0.87, 26.24], [-10.81, -2.45, 26.49], [-1.81, 7.13, 6.56], [-0.0, 9.7, 6.92], [-1.81, 10.58, 8.17], [-0.0, 11.51, 9.39], [-0.0, 8.32, 9.93], [-1.81, -0.41, 12.05], [-1.81, 8.06, 12.55], [-0.0, 8.99, 13.78], [-1.81, 9.92, 15.0], [-1.81, 6.71, 15.5], [-0.0, 9.7, 17.67], [-0.0, 6.49, 18.17], [-1.81, 7.42, 19.4], [-0.0, 8.34, 20.62], [-1.81, -0.7, 21.13], [-1.8, 8.07, 23.2], [-12.58, 4.89, 23.8], [-12.64, -0.06, 25.04], [-1.83, 6.73, 26.17], [-12.62, 3.38, 26.55], [-1.44, 2.49, 38.24], [-1.44, 10.65, 37.84], [-3.97, 0.05, 37.21], [-3.97, 2.62, 35.94], [-1.44, 3.67, 34.98], [-1.45, 0.19, 34.86], [-3.97, 2.73, 32.57], [-3.97, -0.75, 32.45], [-1.42, 0.35, 31.45], [-1.45, 2.91, 30.2], [-3.96, 4.02, 29.62], [-4.04, 0.51, 29.16], [-6.5, 2.49, 38.24], [-6.5, -1.03, 37.84], [-9.02, 0.05, 37.21], [-9.03, 2.62, 35.94], [-6.5, 3.67, 34.98], [-6.5, 0.19, 34.86], [-9.03, 2.68, 32.58], [-9.03, -0.78, 32.4], [-6.54, 0.37, 31.47], [-6.49, 2.94, 30.17], [-9.03, 3.96, 29.7], [-9.02, 0.47, 28.89], [-3.97, 8.33, 38.24], [-3.97, 4.81, 37.84], [-6.5, 5.89, 37.21], [-6.5, 8.46, 35.94], [-3.97, 9.51, 34.98], [-3.98, 6.03, 34.86], [-6.49, 8.53, 32.58], [-6.51, 5.07, 32.41], [-4.0, 6.2, 31.44], [-3.97, 8.75, 30.19], [-6.48, -1.85, 29.67], [-6.68, 6.33, 28.96], [-11.55, 2.49, 38.24], [-11.55, -1.03, 37.84], [-1.44, 5.89, 37.21], [-1.44, 8.46, 35.94], [-11.55, 3.67, 34.98], [-11.56, 0.19, 34.86], [-1.46, 8.56, 32.57], [-1.45, 5.09, 32.44], [-11.52, 0.37, 31.47], [-11.56, 2.94, 30.17], [-1.45, 9.86, 29.62], [-1.37, 6.35, 29.15], [-9.03, -3.35, 38.24], [-9.02, 4.81, 37.84], [-11.55, 5.89, 37.21], [-11.55, -3.22, 35.94], [-9.03, -2.17, 34.98], [-9.03, 6.03, 34.86], [-11.57, -3.15, 32.58], [-11.55, 5.07, 32.41], [-9.03, 6.21, 31.49], [-9.02, -2.88, 30.18], [-11.57, -1.86, 29.67], [-11.39, 6.33, 28.97]], "relaxed_positions_A": [[-10.83, 1.29, 6.56], [-9.03, 3.86, 6.92], [-10.84, 4.74, 8.17], [-9.03, 5.67, 9.39], [-9.03, 2.48, 9.93], [-10.83, 5.43, 12.05], [-10.83, 2.22, 12.55], [-9.03, 3.15, 13.78], [-10.83, 4.08, 15.0], [-10.83, 0.87, 15.5], [-9.03, 3.86, 17.67], [-9.03, 0.65, 18.17], [-10.83, 1.58, 19.4], [-9.03, 2.5, 20.62], [-10.83, 5.14, 21.13], [-10.83, 2.22, 23.26], [-9.03, 4.89, 23.79], [-9.03, -0.05, 25.04], [-10.83, 0.84, 26.3], [-9.03, 3.43, 26.52], [-7.22, 1.29, 6.56], [-5.42, 3.86, 6.92], [-7.23, 4.74, 8.17], [-5.42, 5.67, 9.39], [-5.42, 2.48, 9.93], [-7.22, 5.43, 12.05], [-7.22, 2.22, 12.55], [-5.42, 3.15, 13.78], [-7.22, 4.08, 15.0], [-7.22, 0.87, 15.5], [-5.42, 3.86, 17.67], [-5.42, 0.65, 18.17], [-7.22, 1.58, 19.4], [-5.42, 2.5, 20.62], [-7.22, 5.14, 21.13], [-7.22, 2.22, 23.26], [-5.44, 4.89, 23.77], [-5.42, -0.05, 25.01], [-7.22, 0.84, 26.3], [-5.43, 3.41, 26.62], [-9.03, 7.13, 6.56], [-7.22, -1.98, 6.92], [-9.03, -1.1, 8.17], [-7.22, -0.17, 9.39], [-7.22, 8.32, 9.93], [-9.03, -0.41, 12.05], [-9.03, -3.62, 12.55], [-7.22, -2.69, 13.78], [-9.03, -1.76, 15.0], [-9.03, 6.71, 15.5], [-7.22, -1.98, 17.67], [-7.22, 6.49, 18.17], [-9.03, 7.42, 19.4], [-7.22, -3.34, 20.62], [-9.03, -0.7, 21.13], [-9.03, -3.62, 23.26], [-7.23, -0.95, 23.77], [-7.22, 5.8, 25.05], [-9.02, 6.66, 26.37], [-7.23, -2.41, 26.54], [-3.61, 1.29, 6.56], [-1.81, 3.86, 6.92], [-3.62, 4.74, 8.17], [-1.81, 5.67, 9.39], [-1.81, 2.48, 9.93], [-3.61, 5.43, 12.05], [-3.61, 2.22, 12.55], [-1.81, 3.15, 13.78], [-3.61, 4.08, 15.0], [-3.61, 0.87, 15.5], [-1.81, 3.86, 17.67], [-1.81, 0.65, 18.17], [-3.61, 1.58, 19.4], [-1.81, 2.5, 20.62], [-3.61, 5.14, 21.13], [-3.61, 2.24, 23.26], [-1.79, 4.87, 23.77], [-1.8, -0.05, 24.99], [-3.6, 0.87, 26.21], [-1.8, 3.42, 26.72], [-5.42, 7.13, 6.56], [-3.61, 9.7, 6.92], [-5.42, -1.1, 8.17], [-3.61, -0.17, 9.39], [-3.61, 8.32, 9.93], [-5.42, -0.41, 12.05], [-5.42, 8.06, 12.55], [-3.61, 8.99, 13.78], [-5.42, -1.76, 15.0], [-5.42, 6.71, 15.5], [-3.61, 9.7, 17.67], [-3.61, 6.49, 18.17], [-5.42, 7.42, 19.4], [-3.61, 8.34, 20.62], [-5.42, -0.7, 21.13], [-5.41, 8.07, 23.26], [-3.62, -0.97, 23.77], [-3.61, 5.79, 24.99], [-5.39, 6.7, 26.24], [-3.61, 9.25, 26.71], [-0.0, 1.29, 6.56], [-10.83, -1.98, 6.92], [-0.01, 4.74, 8.17], [-10.83, -0.17, 9.39], [-10.83, -3.36, 9.93], [0.0, 5.43, 12.05], [0.0, 2.22, 12.55], [-10.83, -2.69, 13.78], [0.0, 4.08, 15.0], [0.0, 0.87, 15.5], [-10.83, -1.98, 17.67], [-10.83, 6.49, 18.17], [0.0, 1.58, 19.4], [-10.83, -3.34, 20.62], [0.0, 5.14, 21.13], [-12.64, -3.61, 23.26], [-10.82, -0.95, 23.77], [-10.83, 5.8, 25.05], [-0.02, 0.87, 26.24], [-10.82, -2.41, 26.54], [-1.81, 7.13, 6.56], [-0.0, 9.7, 6.92], [-1.81, 10.58, 8.17], [-0.0, 11.51, 9.39], [-0.0, 8.32, 9.93], [-1.81, -0.41, 12.05], [-1.81, 8.06, 12.55], [0.0, 8.99, 13.78], [-1.81, 9.92, 15.0], [-1.81, 6.71, 15.5], [0.0, 9.7, 17.67], [0.0, 6.49, 18.17], [-1.81, 7.42, 19.4], [0.0, 8.34, 20.62], [-1.81, -0.7, 21.13], [-1.8, 8.08, 23.26], [-12.61, 4.89, 23.77], [-12.63, -0.05, 25.01], [-1.81, 6.71, 26.21], [-12.62, 3.42, 26.62], [-1.44, 2.53, 38.31], [-1.43, 10.69, 37.91], [-3.96, 0.09, 37.28], [-3.96, 2.66, 36.01], [-1.44, 3.71, 35.06], [-1.44, 0.23, 34.93], [-3.98, 2.77, 32.63], [-3.97, -0.72, 32.51], [-1.4, 0.37, 31.5], [-1.45, 2.93, 30.25], [-3.97, 4.04, 29.66], [-4.0, 0.54, 29.27], [-6.49, 2.53, 38.31], [-6.49, -0.99, 37.91], [-9.02, 0.09, 37.28], [-9.02, 2.66, 36.01], [-6.49, 3.71, 35.06], [-6.5, 0.23, 34.93], [-9.03, 2.73, 32.64], [-9.03, -0.75, 32.45], [-6.53, 0.38, 31.51], [-6.5, 2.95, 30.22], [-9.03, 4.0, 29.73], [-9.03, 0.52, 29.01], [-3.96, 8.37, 38.31], [-3.96, 4.85, 37.91], [-6.49, 5.93, 37.28], [-6.49, 8.5, 36.01], [-3.96, 9.55, 35.06], [-3.97, 6.07, 34.93], [-6.5, 8.59, 32.63], [-6.51, 5.1, 32.47], [-4.0, 6.21, 31.5], [-3.97, 8.76, 30.24], [-6.48, -1.82, 29.69], [-6.61, 6.36, 29.1], [-11.55, 2.53, 38.31], [-11.54, -0.99, 37.91], [-1.43, 5.93, 37.28], [-1.44, 8.5, 36.01], [-11.54, 3.71, 35.06], [-11.55, 0.23, 34.93], [-1.45, 8.61, 32.63], [-1.45, 5.11, 32.5], [-11.51, 0.39, 31.51], [-11.56, 2.95, 30.23], [-1.46, 9.88, 29.66], [-1.42, 6.38, 29.27], [-9.02, -3.31, 38.31], [-9.01, 4.85, 37.91], [-11.54, 5.93, 37.28], [-11.55, -3.18, 36.01], [-9.02, -2.13, 35.06], [-9.02, 6.07, 34.93], [-11.56, -3.09, 32.63], [-11.54, 5.1, 32.46], [-9.02, 6.24, 31.53], [-9.03, -2.87, 30.22], [-11.58, -1.82, 29.69], [-11.45, 6.36, 29.1]], "largest_force_eV_per_A": 0.02}, "run_times": ["structure search with the learned potential PET-MAD and D3 (200 atoms): 182 s on 16 vCPUs (Intel Xeon).", "r²SCAN+rVV10 potentials and edges of a bulk crystal in our DFT code (5 atoms): 10 s on 16 vCPUs (Intel Xeon).", "HSE06 band edges of a bulk crystal in our DFT code (5 atoms): 16 s on 16 vCPUs (Intel Xeon).", "r²SCAN+rVV10 relaxation of a slab in our DFT code, 2 runs (60 to 200 atoms): 260 to 15,517 s each on 16 vCPUs (Intel Xeon).", "r²SCAN+rVV10 single point of a slab in our DFT code (200 atoms): 8,617 s on 60 vCPUs (Intel Xeon).", "r²SCAN+rVV10 relaxation of a slab in our DFT code (140 atoms): 296 s on 16 vCPUs (Intel Xeon).", "r²SCAN+rVV10 single point of a slab in our DFT code (140 atoms): 173 s on 60 vCPUs (AMD EPYC).", "r²SCAN+rVV10 single point of a slab in our DFT code (60 atoms): 398 s on 16 vCPUs (Intel Xeon)."]}